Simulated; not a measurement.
{"property": "local vibrational modes of a defect", "host": "polar orthorhombic HfO₂", "formula": "HfO2", "defect": "N on a site of O paired with Si on a site of Hf", "symbol": "N_O–Si_Hf", "charge": "-1", "space_group_of_the_host": "Pca2_1", "series": ["Local modes of N on a site of O paired with another defect, in polar orthorhombic HfO₂", "Local modes of N_O–Si_Hf in polar orthorhombic HfO₂, by charge", "Local modes of N_O–Si_Hf(-1) across hosts"], "method": "Every value is calculated by DFT, and not measured, in the plane-wave PAW program VASP 6.6.1, and is in the meta-GGA r²SCAN unless it's under another method's name. The cell has 96 sites, on the lattice of r²SCAN in our DFT code, with one mean-value k-point, a cutoff of 500 eV and the PAW files Hf_sv_GW, N_GW_new, O_GW_new and Si. Its charge has a uniform background, and its forces no correction for that. Each run began with a rough one in PBEsol, from neutral atoms, whose mismatch in charge can set off a BRMIX warning there. The form and spin that it starts from were the lowest at this charge in HSE06, in a search of many sites, shapes and spins in our DFT code, on an earlier build, in which this charge is stable for some Fermi levels. That leaves out states whose carrier spreads into the host's bands. Such a search misses a lower form in about 4% of cases. r²SCAN relaxed that start, and moved each light atom (Si#2 and N#1) by ±0.02 Å along three axes. The other force constants began as the perfect supercell's in r²SCAN, with guessed springs for new bonds. Those that a local mode needs were then calculated, by further moves along it, until at least 95% of it lay along calculated moves. That analysis is by our own code. To compare methods, the screened hybrid HSE06 and the GGAs PBEsol and RPBE were each set to relax the defect in that cell, and to move it there along the highest of those modes, up to three (only the highest of a degenerate set), allowing for a small change in their shape. All keep that one lattice. Each method's own would change its values. There is no dispersion term, spin–orbit coupling, temperature or zero-point expansion of the lattice.", "lab_check": "For modes of heavier atoms, r²SCAN passed a check against 45 measured lines in semiconductors, with none in an oxide. It found no mode for one. Its harmonic values of the rest were 2.0% off on average and 9% at worst, and its changes between defects in one host were 8% off, with the right sign in 269 of the 270 that were over 3%. HSE06 was about 2% off, and PBEsol and RPBE 3 to 4% too low. Over both H and heavier atoms, 45 isotope shifts were 4.6% off. Most of the measured lines were read in abstracts, reviews and tables, and no mode in a gap of the host's bands was among them.", "known_error": "In 95 defects in oxides, nitrides and other crystals with wide gaps, a cell of about twice this size changed local modes by 0.5% on average and 2.6% at most, but for one that relaxed otherwise. A 2×2×2 k-mesh changed those of about 120 defects by 0.2% on average and 3% at most. Harder PAW files at 950 eV changed 115 defects' modes by 0.5% on average and 7% at most. Moving every atom changed three defects' by at most 0.2%. A mode near a band's edge can count as local in one cell and not in another, and one can be missed if it's weakly localised, above all in a gap, or if it lies mostly on a displaced neighbour. Under 1,000 cm⁻¹ HSE06's values, which come from its forces, are now and then rough. ", "definitions": "A local mode here lies outside the perfect crystal's phonon bands (over 1% above their top, or in a gap and 2.5% clear of them), and has at least 30% of its kinetic energy on the light atoms and their neighbours. The defect's other atoms may have modes of their own, which are given apart, and only where they were calculated and lie over 2% above the bands. The point group is that of the atoms within about 3 Å of the defect, to 0.05 Å. Modes that it makes degenerate are given as one, at their mean, since the cell's shape and its k-points can split them, and can lower the point group too. Wavenumbers are harmonic unless they're called anharmonic, and are for each element's commonest isotope. Whether a mode shows in infrared absorption or Raman scattering isn't calculated. A light atom's force constants and own wavenumbers are with every other atom held, along its three principal axes, and aren't lines of a spectrum. Its quartiles are those of the wavenumbers among which its kinetic energy along that axis is shared once all atoms move. Inside the host's bands these are rough, since they rest mostly on the perfect crystal's force constants, and are no sharp lines. A small v is a vacancy.", "notes": ["In the search r²SCAN preferred a somewhat different structure, so in r²SCAN this one may be metastable."], "structure_in_r²SCAN": {"shape": "One N lies 0.46 Å from a 4-fold site of O, with 1 Si at 1.76 Å, 3 Hf at 2.16 to 2.38 Å and 5 O at 2.42 to 2.76 Å. One Si lies 0.64 Å from a 7-fold site of Hf, with 3 O at 1.67 to 1.71 Å and 1 N at 1.76 Å. Those two atoms are 1.76 Å apart.", "point_group": "C1", "atoms_Å": {"N#1": "0.000 0.000 0.000", "Si#2": "0.429 -1.464 0.877", "O#3": "1.609 -2.499 0.319", "O#4": "-0.941 -2.220 0.253", "O#5": "0.267 -1.935 2.510", "Hf#6": "1.178 1.234 -1.329", "Hf#7": "-1.399 -1.000 -1.475", "Hf#8": "-1.697 1.262 1.084", "O#9": "-0.498 0.515 2.546", "O#10": "1.725 2.355 0.391"}, "largest_force_left_eV/Å": 0.008}, "electrons_in_r²SCAN": {"net_spin_μB": 0, "least_gap_within_one_spin_at_the_k_point_eV": 4.38, "energies_of_other_net_spins_above_it_unrelaxed_eV": {"2 μB": 4.53}}, "top_of_the_host's_phonon_bands_in_r²SCAN": "786 cm⁻¹, from the force constants of a perfect cell of 144 sites. Those lack the long-range field of the longest longitudinal optical waves, which may lie higher, or in a gap. Without that field a gap among the optical bands can also close, and a mode in it then isn't listed.", "local_modes": [{"r²SCAN_wavenumber_cm⁻¹": 883, "degeneracy": 1, "lies": "12% above the host's phonon bands", "shares_of_its_kinetic_energy": {"O#4": 0.54, "N#1": 0.33, "Si#2": 0.08}, "moves_for_a_longest_of_1": {"N#1": "0.11 0.75 -0.37", "Si#2": "0.24 -0.05 0.16", "O#3": "0.05 -0.03 -0.01", "O#4": "-0.68 -0.74 0.01"}, "changes_of_bonds_with_those_moves": {"Si#2–O#4": 1.11, "Si#2–O#5": -0.11, "N#1–Si#2": 0.96, "N#1–Hf#6": -0.73, "N#1–Hf#7": 0.15, "N#1–Hf#8": -0.15, "N#1–O#4": 1.7, "N#1–O#9": 0.26}, "isotopes_in_r²SCAN": [{"change": "³⁰Si in place of ²⁸Si at Si#2", "wavenumber_cm⁻¹": 881, "shift_cm⁻¹": -2.1}, {"change": "¹⁵N in place of ¹⁴N at N#1", "wavenumber_cm⁻¹": 875, "shift_cm⁻¹": -8.6}, {"change": "¹⁸O in place of ¹⁶O at O#4", "wavenumber_cm⁻¹": 862, "shift_cm⁻¹": -21.4}], "by_method_cm⁻¹": {"r²SCAN": 883, "HSE06": 888, "PBEsol": 850, "RPBE": 858}, "methods'_range_as_%_of_their_mean": 4.4}, {"r²SCAN_wavenumber_cm⁻¹": 847, "degeneracy": 1, "lies": "8% above the host's phonon bands", "motion": "It mainly stretches O#3–Si#2.", "shares_of_its_kinetic_energy": {"O#3": 0.47, "Si#2": 0.27, "O#4": 0.05, "N#1": 0.04}, "moves_for_a_longest_of_1": {"N#1": "0.06 -0.25 0.14", "Si#2": "-0.32 0.47 0.05", "O#3": "0.74 -0.59 -0.32", "O#4": "-0.23 -0.22 0.00", "O#5": "0.01 -0.09 0.17", "O#9": "0.02 0.00 0.07", "O#10": "-0.04 0.14 0.07"}, "changes_of_bonds_with_those_moves": {"Si#2–O#3": 1.53, "Si#2–O#4": 0.26, "Si#2–O#5": 0.24, "N#1–Si#2": -0.74, "N#1–Hf#6": 0.19, "N#1–Hf#8": 0.11}, "isotopes_in_r²SCAN": [{"change": "³⁰Si in place of ²⁸Si at Si#2", "wavenumber_cm⁻¹": 839, "shift_cm⁻¹": -7.5}, {"change": "¹⁵N in place of ¹⁴N at N#1", "wavenumber_cm⁻¹": 845, "shift_cm⁻¹": -1.1}, {"change": "¹⁸O in place of ¹⁶O at O#3", "wavenumber_cm⁻¹": 828, "shift_cm⁻¹": -18.5}], "by_method_cm⁻¹": {"r²SCAN": 847, "HSE06": 856, "PBEsol": 814, "RPBE": 818}, "methods'_range_as_%_of_their_mean": 5.0}, {"r²SCAN_wavenumber_cm⁻¹": 799, "degeneracy": 1, "lies": "2% above the host's phonon bands, but so near them that the longest longitudinal optical waves, which the cell lacks, may reach it", "shares_of_its_kinetic_energy": {"N#1": 0.21, "Si#2": 0.2, "O#3": 0.12, "O#4": 0.1, "O#10": 0.08, "O#5": 0.03}, "moves_for_a_longest_of_1": {"N#1": "0.17 0.81 -0.56", "Si#2": "-0.49 -0.29 0.39", "O#3": "0.53 -0.37 -0.27", "O#4": "0.50 0.42 -0.01", "O#5": "0.07 0.12 -0.31", "O#9": "0.01 0.15 -0.07", "O#10": "0.20 -0.49 -0.22"}, "changes_of_bonds_with_those_moves": {"Si#2–O#3": 1.0, "Si#2–O#4": -0.97, "Si#2–O#5": -0.84, "N#1–Si#2": 1.23, "N#1–Hf#6": -0.9, "N#1–Hf#7": 0.11, "N#1–O#4": 0.29, "N#1–O#9": 0.37}, "isotopes_in_r²SCAN": [{"change": "³⁰Si in place of ²⁸Si at Si#2", "no_value": "It then mixes with other modes, or no longer counts as local."}, {"change": "¹⁵N in place of ¹⁴N at N#1", "no_value": "It then mixes with other modes, or no longer counts as local."}], "by_method_cm⁻¹": {"r²SCAN": 799, "HSE06": 808, "PBEsol": 770, "RPBE": 774}, "methods'_range_as_%_of_their_mean": 4.8}], "light_atoms_in_r²SCAN": [{"atom": "Si#2", "neighbours_Å": {"O#3": 1.666, "O#4": 1.684, "O#5": 1.707, "N#1": 1.76}, "principal_axes": [{"axis": "0.69 -0.68 0.25", "force_constant_eV/Å²": 37.3, "own_wavenumber_cm⁻¹": 602, "quartiles_cm⁻¹": [340, 540, 850]}, {"axis": "-0.42 -0.09 0.90", "force_constant_eV/Å²": 32.0, "own_wavenumber_cm⁻¹": 558, "quartiles_cm⁻¹": [370, 460, 740]}, {"axis": "-0.59 -0.73 -0.35", "force_constant_eV/Å²": 26.3, "own_wavenumber_cm⁻¹": 505, "quartiles_cm⁻¹": [280, 410, 670]}]}, {"atom": "N#1", "neighbours_Å": {"Si#2": 1.76, "Hf#6": 2.162, "Hf#7": 2.266, "Hf#8": 2.377, "O#4": 2.424, "O#9": 2.645}, "principal_axes": [{"axis": "-0.11 -0.85 0.51", "force_constant_eV/Å²": 28.9, "own_wavenumber_cm⁻¹": 749, "quartiles_cm⁻¹": [660, 800, 880]}, {"axis": "0.88 0.15 0.44", "force_constant_eV/Å²": 14.9, "own_wavenumber_cm⁻¹": 537, "quartiles_cm⁻¹": [450, 530, 610]}, {"axis": "-0.45 0.50 0.74", "force_constant_eV/Å²": 11.8, "own_wavenumber_cm⁻¹": 479, "quartiles_cm⁻¹": [320, 460, 590]}]}], "bonds_by_method_Å": {"mean from Si#2 to O#3, O#4 and O#5": {"r²SCAN": 1.686, "HSE06": 1.681, "PBEsol": 1.701, "RPBE": 1.707}, "N#1–Si#2": {"r²SCAN": 1.76, "HSE06": 1.756, "PBEsol": 1.773, "RPBE": 1.779}}, "host_crystal": {"primitive_cell_Å": ["0.0000 5.0301 0.0000", "0.0000 0.0000 5.0588", "5.2461 0.0000 0.0000"], "supercell_matrices": {"96 sites": [[0, 0, 2], [1, 2, 0], [-2, 0, 1]]}}, "run_times": ["r²SCAN relaxation, force constants and local modes, in VASP, in the small cell (96 atoms): 6,168 s on 32 vCPUs (AMD EPYC).", "HSE06 relaxation and displacements, in VASP, in the small cell (96 atoms): 7,032 s on 32 vCPUs (AMD EPYC).", "PBEsol relaxation and displacements, in VASP, in the small cell (96 atoms): 1,337 s on 16 vCPUs (AMD EPYC).", "RPBE relaxation and displacements, in VASP, in the small cell (96 atoms): 1,477 s on 16 vCPUs (AMD EPYC).", "r²SCAN single point at another spin, in VASP, in the small cell (96 atoms): 239 s on 32 vCPUs (Intel Xeon)."]}